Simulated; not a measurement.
{"property": "wetting of a surface by a metal: the energies of its first pseudomorphic layers", "metal": "Cu", "substrate": "W(110)", "series": ["Whole layers on W(110), by the metal", "Whole layers of Cu, by the substrate"], "slab": "The slab was cut from the bulk crystal, and its lowest 2 atoms are held. Its cell has 8 atoms.", "method": "Plane-wave PAW DFT in our DFT code, with a dipole correction, a 17×15 k-mesh and 0.15 eV of Gaussian smearing, from which the energies are extrapolated to none. r²SCAN+rVV10 (cutoff 450 eV) chose the structures. PBEsol (420 eV), rev-vdW-DF2 (420 eV) and RPBE (420 eV) relaxed those again wherever they give a value, with no wider search. Each of these has its own lattice constant. r²SCAN+rVV10 in VASP (600 eV) gives single points on r²SCAN+rVV10's structures, for which two starts of the spins were tried. In our DFT code each final energy had a search for lower electronic states with collinear spins, which doesn't try every magnetic order. There is no spin–orbit, zero-point or thermal term, and no vibrations were calculated. The free atom is in each method's lowest state, which needn't be the real atom's.", "search": "Each layer has one atom in the face's smallest cell. It was relaxed from each deep hollow of the best stack so far. Each method then relaxed the best again from a shifted start with no symmetry, while the other places may be saddles. The buried layer began as the first, with its atom and the substrate's top one swapped. The face's smallest cell allows nothing with a longer period, such as a slightly denser or looser layer, a dislocation, a ripple, or an alloy or antiferromagnetic order within a layer, any of which could lie lower. The clean face is unreconstructed too, which favours wetting where the real one reconstructs.", "definitions": "A layer's energy is the best stack's with it less the best without it, for each atom, over the unstrained bulk metal. If the first is negative, a whole layer is lower than large islands on this bare surface, so the metal wets it in equilibrium. If it's positive, this pseudomorphic layer alone doesn't wet.", "known_errors": "This method missed our own mark against measurements. In r²SCAN+rVV10 the first layer's sign gave the observed growth in 29 of 35 pairs, and wrongly said 'wets' in 1 and 'does not wet' in 5, while guessing that metals alone are wetted gets 29. Most of the latter misses are cobalt's. Real growth needn't be in equilibrium, and no nitride or carbide was among those pairs. On twelve of their own faces, metals' layers, which should be zero, were within 0.04 eV of it (about 1% of their cohesive energies). The smallest cell can hold a layer that isn't stable. Growing a stack layer by layer can miss a lower one. ", "layers'_energies_over_the_bulk_metal_eV": {"layer 1": {"r²SCAN+rVV10": -0.25, "PBEsol": -0.27, "rev-vdW-DF2": -0.3, "RPBE": -0.34}, "layer 2": {"r²SCAN+rVV10": 0.09, "PBEsol": 0.12, "rev-vdW-DF2": 0.07, "RPBE": 0.04}, "layer 3": {"r²SCAN+rVV10": 0.22, "PBEsol": 0.21, "rev-vdW-DF2": 0.17, "RPBE": 0.15}}, "agreement_on_the_sign": {"layer 1": "all 4 methods agree", "layer 2": "too close to tell, as a value is within 0.04 eV of zero", "layer 3": "all 4 methods agree"}, "first_layer's_change_of_the_surface_energy_J_per_m2": {"r²SCAN+rVV10": -0.58, "PBEsol": -0.61, "rev-vdW-DF2": -0.69, "RPBE": -0.75}, "first_layer's_binding_against_free_atoms_eV": {"r²SCAN+rVV10": 4.39, "PBEsol": 4.34, "rev-vdW-DF2": 3.9, "RPBE": 3.37, "r²SCAN+rVV10 in VASP": 4.38}, "first_layer_buried_under_the_substrate's_top_layer_over_lying_on_it_eV": {"r²SCAN+rVV10": 1.42, "PBEsol": 1.34, "rev-vdW-DF2": 1.35, "RPBE": 1.39, "r²SCAN+rVV10 in VASP": 1.43}, "free_atom's_unpaired_electrons": {"r²SCAN+rVV10": 1.0, "PBEsol": 1.0, "rev-vdW-DF2": 1.0, "RPBE": 1.0, "r²SCAN+rVV10 in VASP": 1.0}, "bulk_metal_cohesive_energy_eV": {"r²SCAN+rVV10": 4.14, "PBEsol": 4.08, "rev-vdW-DF2": 3.6, "RPBE": 3.04}, "in_r²SCAN+rVV10": {"surface_cell_ang": [[2.738, 0.0], [1.825, 2.581]], "bulk_metal": "fcc, with a = 3.561 Å", "principal_strains_of_the_layers_percent": {"against its own fcc (111)": [25.6, 2.5], "against bcc (110) at the same volume per atom": [11.9, 11.9]}, "clean_slab": {"work_function_eV": 4.96}, "with 1 layer": {"neighbours_beneath_from_the_first_layer_up": ["2 W at 2.54 Å, and straight above W at a depth of 4.20 Å"], "bader_charges_from_the_first_layer_up_e": [-0.18], "Hirshfeld_moments_from_the_first_layer_up_muB": [0.0], "top_layer's_d_band_centre_within_-10_to_8_eV_of_the_Fermi_level_eV": -2.57, "work_function_eV": 4.44, "atoms_ang": ["W 0.000 0.000 2.000", "W 0.913 1.291 4.236", "W 0.000 0.000 6.476", "W 0.914 1.290 8.710", "W 0.002 -0.001 10.953", "W 0.915 1.290 13.187", "W 0.003 0.000 15.421", "W 0.916 1.291 17.632", "Cu 1.836 2.576 19.619"]}, "with 2 layers": {"neighbours_beneath_from_the_first_layer_up": ["2 W at 2.58 Å and 1 W at 2.97 Å, and straight above W at a depth of 4.26 Å", "2 Cu at 2.40 Å and 1 Cu at 2.53 Å"], "bader_charges_from_the_first_layer_up_e": [-0.13, -0.03], "Hirshfeld_moments_from_the_first_layer_up_muB": [0.0, 0.0], "top_layer's_d_band_centre_within_-10_to_8_eV_of_the_Fermi_level_eV": -2.26, "work_function_eV": 4.28, "atoms_ang": ["W 0.000 0.000 2.000", "W 0.913 1.291 4.236", "W 0.001 0.000 6.476", "W 0.914 1.290 8.710", "W 0.001 -0.001 10.952", "W 0.914 1.290 13.187", "W 0.001 0.000 15.423", "W 0.911 1.292 17.637", "Cu 1.887 2.538 19.680", "Cu 3.141 3.588 21.434"]}, "with 3 layers": {"neighbours_beneath_from_the_first_layer_up": ["2 W at 2.58 Å and 1 W at 2.99 Å, and straight above W at a depth of 4.25 Å", "2 Cu at 2.45 Å and 1 Cu at 2.57 Å", "2 Cu at 2.40 Å and 1 Cu at 2.54 Å"], "top_layer's_other_places_over_this_one_eV": {"2 Cu at 2.39 Å and 1 Cu at 2.57 Å, and straight above Cu at a depth of 3.58 Å": 0.01}, "bader_charges_from_the_first_layer_up_e": [-0.15, 0.01, -0.02], "Hirshfeld_moments_from_the_first_layer_up_muB": [0.0, 0.0, 0.0], "top_layer's_d_band_centre_within_-10_to_8_eV_of_the_Fermi_level_eV": -2.18, "work_function_eV": 4.59, "atoms_ang": ["W 0.000 0.000 2.000", "W 0.913 1.291 4.236", "W 0.000 0.000 6.476", "W 0.913 1.292 8.710", "W 0.001 0.001 10.951", "W 0.915 1.292 13.185", "W 0.003 0.001 15.425", "W 0.917 1.290 17.636", "Cu 1.867 2.555 19.671", "Cu 3.120 3.605 21.493", "Cu 4.362 4.663 23.251"]}, "with the buried layer": {"top_atoms_ang": ["W 0.915 1.290 13.186", "W 0.004 -0.003 15.390", "Cu 0.854 1.333 17.441", "W 2.210 2.312 19.506"]}}, "run_times": ["r²SCAN+rVV10 relaxation of a bulk metal in our DFT code, 2 runs (1 atoms): 8 to 9 s each on 8 vCPUs (AMD EPYC).", "r²SCAN+rVV10 relaxation of a clean slab in our DFT code (8 atoms): 81 s on 16 vCPUs (AMD EPYC).", "r²SCAN+rVV10 relaxation of whole layers, with the search for lower states, in our DFT code, 10 runs (9 to 11 atoms): 178 to 264 s each on 8 vCPUs (AMD EPYC).", "r²SCAN+rVV10 relaxation of whole layers from a shifted start, with no symmetry, in our DFT code, 4 runs (9 to 11 atoms): 43 to 128 s each on 8 vCPUs (AMD EPYC).", "PBEsol relaxation of a bulk metal in our DFT code, 2 runs (1 atoms): 7 to 8 s each on 8 vCPUs (AMD EPYC).", "PBEsol relaxation of a clean slab in our DFT code (8 atoms): 12 s on 16 vCPUs (AMD EPYC).", "PBEsol relaxation of whole layers, with the search for lower states, in our DFT code, 4 runs (9 to 11 atoms): 77 to 124 s each on 8 vCPUs (AMD EPYC).", "PBEsol relaxation of whole layers from a shifted start, with no symmetry, in our DFT code, 4 runs (9 to 11 atoms): 33 to 92 s each on 8 vCPUs (AMD EPYC).", "rev-vdW-DF2 relaxation of a bulk metal in our DFT code, 2 runs (1 atoms): 8 to 12 s each on 8 vCPUs (AMD EPYC).", "rev-vdW-DF2 relaxation of a clean slab in our DFT code (8 atoms): 13 s on 16 vCPUs (AMD EPYC).", "rev-vdW-DF2 relaxation of whole layers, with the search for lower states, in our DFT code, 4 runs (9 to 11 atoms): 97 to 108 s each on 8 vCPUs (AMD EPYC).", "rev-vdW-DF2 relaxation of whole layers from a shifted start, with no symmetry, in our DFT code, 4 runs (9 to 11 atoms): 34 to 85 s each on 8 vCPUs (AMD EPYC).", "RPBE relaxation of a bulk metal in our DFT code, 2 runs (1 atoms): 6 to 7 s each on 8 vCPUs (AMD EPYC).", "RPBE relaxation of a clean slab in our DFT code (8 atoms): 15 s on 16 vCPUs (AMD EPYC).", "RPBE relaxation of whole layers, with the search for lower states, in our DFT code, 4 runs (9 to 11 atoms): 89 to 165 s each on 8 vCPUs (AMD EPYC).", "RPBE relaxation of whole layers from a shifted start, with no symmetry, in our DFT code, 4 runs (9 to 11 atoms): 30 to 54 s each on 8 vCPUs (AMD EPYC).", "r²SCAN+rVV10 single point of a clean slab, with the search for lower states, in our DFT code (8 atoms): 69 s on 16 vCPUs (AMD EPYC).", "r²SCAN+rVV10 states of a free atom in our DFT code (1 atoms): 31 s on 8 vCPUs (AMD EPYC).", "PBEsol single point of a clean slab, with the search for lower states, in our DFT code (8 atoms): 36 s on 16 vCPUs (AMD EPYC).", "PBEsol states of a free atom in our DFT code (1 atoms): 11 s on 8 vCPUs (AMD EPYC).", "rev-vdW-DF2 single point of a clean slab, with the search for lower states, in our DFT code (8 atoms): 37 s on 16 vCPUs (AMD EPYC).", "rev-vdW-DF2 states of a free atom in our DFT code (1 atoms): 23 s on 8 vCPUs (AMD EPYC).", "RPBE single point of a clean slab, with the search for lower states, in our DFT code (8 atoms): 39 s on 16 vCPUs (AMD EPYC).", "RPBE states of a free atom in our DFT code (1 atoms): 11 s on 8 vCPUs (AMD EPYC)."]}